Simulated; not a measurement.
{"formula": "Y5RuSi2", "space_group": "Pbam", "property": "orbital make-up of the electronic states", "method": {"name": "r²SCAN, with Löwdin's projections of the states", "program": "our DFT code", "known_error": "In our tests on 61 crystals, our DFT code and VASP agreed within 0.05 eV on a centre and 1 point on a share nine times in ten, but another choice of orbitals often changes a share by 10 to 60% of itself, and typically moves a centre by 0.1 eV, or by 0.3 for an early metal's d and 0.7 for a metal's p."}, "notes": ["Our DFT code projects the states on free atoms' orbitals, made orthogonal by Löwdin's method, and our own script averages over energy, so counts and shares are approximate.", "A shell's centre is the mean energy of the middle 80% of its filled states, over all its element's atoms, and its marks are the means around their 10% and 90% points. Its count includes its share of the bonds, so a formally empty shell has one too.", "Energies are from the Fermi level, and states are counted down to −12 eV, or −17 for Y 4d and Si 3p. A shell may have gaps between its marks, so its centre is a mean and needn't be a level. Weight in a distant band can pull a mark far out, and the centre too.", "Densities of states are of both spins, and are converged to about 5%, except beside narrow peaks and in dips. Those at the Fermi level are averaged over about 0.1 eV, so beside a steep edge they take in its tail.", "The rest of the states lies in shells that aren't named, such as most elements' outer s, or in no orbital, as between the atoms. Most metals' empty p shells aren't projected on, so their neighbours' counts and shares take in part of that weight.", "The d shell of Y is wide enough to take in part of the neighbours' states, so its weight in the filled states and at the Fermi level can be too high."], "caution": "The crystal's structure or ground state is in some doubt; see the notes after the results.", "structure": {"cell": {"a": 7.698, "b": 11.704, "c": 4.377}, "sites": [["Y", "2a", 0, 0, 0], ["Y", "4g", 0.1491, 0.2953, 0], ["Y", "4h", 0.1906, 0.576, 0.5], ["Ru", "2c", 0, 0.5, 0], ["Si", "4h", 0.0661, 0.8301, 0.5]], "relaxed_in": "r²SCAN", "starting_structure": "a guess, made by putting other elements into a known structure and scaling its cell"}, "values": {"filled_shells": {"Y 4d": {"electrons_per_atom": 2.0, "centre_eV": -1.94, "lower_mark_eV": -4.6, "upper_mark_eV": -0.4}, "Ru 4d": {"electrons_per_atom": 7.6, "centre_eV": -2.14, "lower_mark_eV": -2.8, "upper_mark_eV": -1.4}, "Si 3p": {"electrons_per_atom": 3.3, "centre_eV": -2.05, "lower_mark_eV": -3.4, "upper_mark_eV": -0.9}}, "states_at_the_fermi_level_per_eV_per_atom": 0.71, "mean_states_per_eV_per_atom_in_ranges_from_the_fermi_level": {"−1.5 to 0 eV": 0.56, "−0.3 to 0 eV": 0.46, "0 to 0.3 eV": 0.86, "0 to 1.5 eV": 0.75}, "shares_at_the_fermi_level_percent": {"Y 4d": 72, "Si 3p": 8, "Ru 4d": 4, "the rest": 16}, "states_at_the_fermi_level_per_eV_per_atom_of_its_element": {"Y 4d": 0.82, "Ru 4d": 0.22, "Si 3p": 0.23}}, "ground_state": {"method": "r²SCAN", "program": "our DFT code", "energy_above_hull_meV_per_atom": 32, "magnetic_order": "ferromagnetic", "kind_of_order_is_decided_in_this_method": false}, "notes_on_the_results": {"notes": ["Within 1.5 eV of the Fermi level the density of states, per eV and atom and averaged over about 0.1 eV, is highest (1.19) at −1.45 eV. Within 1.5 eV of the Fermi level it is lowest (0.22) at −0.85 eV.", "The remaining notes are on the crystal's structure and ground state.", "The magnetic order is undecided, since no order with opposed spins was tried. DFT often gives a metal weak moments that the real one lacks, so this one's may not be real."]}, "run_times": {"this_property": ["Our DFT code, r²SCAN single point with density of states (16 atoms, 120 k-points, 810-point k-mesh for the density of states, spin-polarised): 2.4 min on 16 vCPUs (Intel Xeon)."]}}